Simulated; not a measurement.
{"property": "local vibrational modes of a defect", "host": "wurtzite AlN", "formula": "AlN", "defect": "Si on a site of Al paired with Ti on a site of Al", "symbol": "Si_Al–Ti_Al", "charge": "0", "space_group_of_the_host": "P6_3mc", "series": ["Local modes of Si on a site of Al paired with another defect, in wurtzite AlN", "Local modes of Si_Al–Ti_Al in wurtzite AlN, by charge", "Local modes of Si_Al–Ti_Al(0) across hosts"], "method": "Every value is calculated by DFT, and not measured, in the plane-wave PAW program VASP 6.6.1, and is in the meta-GGA r²SCAN unless it's under another method's name. The cell has 72 sites, on the lattice of r²SCAN in our DFT code, with one mean-value k-point, a cutoff of 500 eV and the PAW files Al, N_GW_new, Si and Ti_sv_GW. Each run began with a rough one in PBEsol. The form and spin that it starts from were the lowest at this charge in HSE06, in a search of many sites, shapes and spins in our DFT code, on an earlier build, in which this charge is stable for some Fermi levels. That leaves out states whose carrier spreads into the host's bands. Such a search misses a lower form in about 4% of cases. r²SCAN relaxed that start, and moved the light atom (Si#1) by ±0.02 Å along three axes. The other force constants began as the perfect supercell's in r²SCAN, with guessed springs for new bonds. Those that a local mode needs were then calculated, by further moves along it, until at least 95% of it lay along calculated moves. That analysis is by our own code. To compare methods, the screened hybrid HSE06 and the GGAs PBEsol and RPBE were each set to relax the defect in that cell, and to move one light atom there along its stiffest axis. All keep that one lattice. Each method's own would change its values. There is no dispersion term, spin–orbit coupling, temperature or zero-point expansion of the lattice.", "lab_check": "For modes of heavier atoms, r²SCAN passed a check against 45 measured lines in semiconductors, with none in an oxide. It found no mode for one. Its harmonic values of the rest were 2.0% off on average and 9% at worst, and its changes between defects in one host were 8% off, with the right sign in 269 of the 270 that were over 3%. HSE06 was about 2% off, and PBEsol and RPBE 3 to 4% too low. Over both H and heavier atoms, 45 isotope shifts were 4.6% off. Most of the measured lines were read in abstracts, reviews and tables, and no mode in a gap of the host's bands was among them.", "known_error": "In 95 defects in oxides, nitrides and other crystals with wide gaps, a cell of about twice this size changed local modes by 0.5% on average and 2.6% at most, but for one that relaxed otherwise. A 2×2×2 k-mesh changed those of about 120 defects by 0.2% on average and 3% at most. Harder PAW files at 950 eV changed 115 defects' modes by 0.5% on average and 7% at most. Moving every atom changed three defects' by at most 0.2%. A mode near a band's edge can count as local in one cell and not in another, and one can be missed if it's weakly localised, above all in a gap, or if it lies mostly on a displaced neighbour. Under 1,000 cm⁻¹ HSE06's values, which come from its forces, are now and then rough. ", "definitions": "A local mode here lies outside the perfect crystal's phonon bands (over 1% above their top, or in a gap and 2.5% clear of them), and has at least 30% of its kinetic energy on the light atoms and their neighbours. The defect's other atoms may have modes of their own, which are given apart, and only where they were calculated and lie over 2% above the bands. The point group is that of the atoms within about 3 Å of the defect, to 0.05 Å. Modes that it makes degenerate are given as one, at their mean, since the cell's shape and its k-points can split them, and can lower the point group too. Wavenumbers are harmonic unless they're called anharmonic, and are for each element's commonest isotope. Whether a mode shows in infrared absorption or Raman scattering isn't calculated. A light atom's force constants and own wavenumbers are with every other atom held, along its three principal axes, and aren't lines of a spectrum. Its quartiles are those of the wavenumbers among which its kinetic energy along that axis is shared once all atoms move. Inside the host's bands these are rough, since they rest mostly on the perfect crystal's force constants, and are no sharp lines. A small v is a vacancy.", "structure_in_r²SCAN": {"shape": "One Ti lies on a 4-fold site of Al, with 4 N at 2.05 to 2.19 Å. One Si lies on a 4-fold site of Al, with 4 N at 1.72 to 1.79 Å. Those two atoms are 3.16 Å apart.", "point_group": "C1", "atoms_Å": {"Si#1": "0.000 0.000 0.000", "N#2": "-0.161 1.596 -0.615", "N#3": "-1.440 -0.871 -0.568", "N#4": "0.042 0.017 1.785", "N#5": "1.503 -0.801 -0.564", "Ti#6": "1.588 2.726 -0.238"}, "largest_force_left_eV/Å": 0.004}, "electrons_in_r²SCAN": {"net_spin_μB": 2, "moments_in_the_atoms'_spheres_μB": {"Ti#6": 1.31}, "least_gap_within_one_spin_at_the_k_point_eV": 1.06, "energies_of_other_net_spins_above_it_unrelaxed_eV": {"0 μB, with every electron paired (opposed spins weren't tried, and may lie lower)": 1.08, "4 μB": 5.12}}, "top_of_the_host's_phonon_bands_in_r²SCAN": "898 cm⁻¹, from the force constants of a perfect cell of 160 sites. Those lack the long-range field of the longest longitudinal optical waves, which may lie higher, or in a gap. Without that field a gap among the optical bands can also close, and a mode in it then isn't listed.", "local_modes": "In r²SCAN none was found about Si#1, whose motion is shared among the host's own modes, or only weakly localised.", "light_atoms_in_r²SCAN": [{"atom": "Si#1", "neighbours_Å": {"N#2": 1.718, "N#3": 1.776, "N#4": 1.786, "N#5": 1.794}, "principal_axes": [{"axis": "-0.07 0.93 -0.36", "force_constant_eV/Å²": 36.3, "own_wavenumber_cm⁻¹": 594, "quartiles_cm⁻¹": [350, 510, 760]}, {"axis": "0.90 0.22 0.38", "force_constant_eV/Å²": 30.1, "own_wavenumber_cm⁻¹": 541, "quartiles_cm⁻¹": [330, 450, 710]}, {"axis": "0.43 -0.29 -0.86", "force_constant_eV/Å²": 28.5, "own_wavenumber_cm⁻¹": 526, "quartiles_cm⁻¹": [290, 440, 680]}]}], "own_wavenumber_of_Si#1_along_its_stiffest_axis": {"by_method_cm⁻¹": {"r²SCAN": 594, "HSE06": 599, "PBEsol": 579, "RPBE": 584}, "methods'_range_as_%_of_their_mean": 3.5}, "bonds_by_method_Å": {"mean from Si#1 to N#2, N#3 and N#4": {"r²SCAN": 1.76, "HSE06": 1.758, "PBEsol": 1.763, "RPBE": 1.763}}, "host_crystal": {"primitive_cell_Å": ["3.1071 0.0000 0.0000", "-1.5536 2.6908 0.0000", "0.0000 0.0000 4.9789"], "supercell_matrices": {"72 sites": [[-3, -1, -1], [3, 1, -1], [0, -3, 1]]}}, "run_times": ["r²SCAN relaxation, force constants and local modes, in VASP, in the small cell (72 atoms): 1,664 s on 16 vCPUs (AMD EPYC).", "HSE06 relaxation and displacements, in VASP, in the small cell (72 atoms): 2,560 s on 32 vCPUs (AMD EPYC).", "PBEsol relaxation and displacements, in VASP, in the small cell (72 atoms): 337 s on 16 vCPUs (Intel Xeon).", "RPBE relaxation and displacements, in VASP, in the small cell (72 atoms): 423 s on 16 vCPUs (Intel Xeon).", "r²SCAN single point at another spin, in VASP, in the small cell, 2 runs (72 atoms): 129 to 168 s each on 16 vCPUs (AMD EPYC, Intel Xeon)."]}